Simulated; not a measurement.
{"formula": "Ti2MnFe3", "space_group": "R-3m", "property": "orbital make-up of the electronic states", "method": {"name": "r²SCAN, with Löwdin's projections of the states", "program": "our DFT code", "known_error": "In our tests on 61 crystals, our DFT code and VASP agreed within 0.05 eV on a centre and 1 point on a share nine times in ten, but another choice of orbitals often changes a share by 10 to 60% of itself, and typically moves a centre by 0.1 eV, or by 0.3 for an early metal's d and 0.7 for a metal's p."}, "notes": ["Our DFT code projects the states on free atoms' orbitals, made orthogonal by Löwdin's method, and our own script averages over energy, so counts and shares are approximate.", "A shell's centre is the mean energy of the middle 80% of its filled states, over all its element's atoms, and its marks are the means around their 10% and 90% points. Its count includes its share of the bonds, so a formally empty shell has one too.", "Energies are from the Fermi level, and states are counted down to −12 eV, or −17 for Ti 3d. A shell may have gaps between its marks, so its centre is a mean and needn't be a level. Weight in a distant band can pull a mark far out, and the centre too.", "Densities of states are of both spins, and are converged to about 5%, except beside narrow peaks and in dips. Those at the Fermi level are averaged over about 0.1 eV, so beside a steep edge they take in its tail.", "The rest of the states lies in shells that aren't named, such as most elements' outer s, or in no orbital, as between the atoms. Most metals' empty p shells aren't projected on, so their neighbours' counts and shares take in part of that weight.", "The remaining notes are on the crystal's structure and ground state.", "r²SCAN can give a metal moments that are too large, or that the real one lacks, and can choose the wrong order."], "structure": {"cell": {"a": 4.806, "c": 12.108}, "sites": [["Ti", "6c", 0, 0, 0.3755], ["Mn", "3a", 0, 0, 0], ["Fe", "9d", 0.5, 0, 0.5]], "relaxed_in": "r²SCAN", "starting_structure": "a guess, made by putting other elements into a known structure and scaling its cell"}, "values": {"filled_shells": {"Ti 3d": {"electrons_per_atom": 2.9, "centre_eV": -1.94, "lower_mark_eV": -3.9, "upper_mark_eV": -0.8}, "Mn 3d": {"electrons_per_atom": 5.8, "centre_eV": -2.2, "lower_mark_eV": -4.1, "upper_mark_eV": -0.8}, "Fe 3d": {"electrons_per_atom": 6.8, "centre_eV": -2.52, "lower_mark_eV": -4.3, "upper_mark_eV": -0.9}}, "states_at_the_fermi_level_per_eV_per_atom": 0.41, "mean_states_per_eV_per_atom_in_ranges_from_the_fermi_level": {"−1.5 to 0 eV": 1.21, "−0.3 to 0 eV": 0.37, "0 to 0.3 eV": 0.6, "0 to 1.5 eV": 1.13}, "shares_at_the_fermi_level_percent": {"Fe 3d": 40, "Ti 3d": 27, "Mn 3d": 12, "the rest": 21}, "states_at_the_fermi_level_per_eV_per_atom_of_its_element": {"Ti 3d": 0.34, "Mn 3d": 0.3, "Fe 3d": 0.32}}, "ground_state": {"method": "r²SCAN", "program": "our DFT code", "energy_above_hull_meV_per_atom": 0, "magnetic_order": "ferrimagnetic"}, "notes_on_the_results": {"notes": ["Within 1.5 eV of the Fermi level the density of states, per eV and atom and averaged over about 0.1 eV, is highest (2.25) at −1.25 eV. It stays above half of that from −2.48 to −0.83 eV, which reaches beyond those 1.5 eV. Within 1.5 eV of the Fermi level it is lowest (0.38) at −0.20 eV."]}, "run_times": {"this_property": ["Our DFT code, r²SCAN single point with density of states (6 atoms, 9×9×9 k-mesh, 17×17×17 k-mesh for the density of states, spin-polarised): 17 s on 16 vCPUs (AMD EPYC)."]}}